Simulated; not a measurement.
{"material": "R-3m KLaTe₂(11-20) on Fm-3m BaO(100)", "family": "junctions of semiconductors and insulators", "design": {"substrate": "BaO", "film": "KLaTe2", "fit": 1}, "method": "One abrupt interface between two stoichiometric slabs in vacuum, at 0 K, with the film strained to the substrate. Indices are on the axes of each space group's standard setting. Each crystal was relaxed beforehand in r²SCAN+rVV10 in VASP. The learned potential PET-MAD ranked its faces and endings, and with D3 chose the arrangement, and but for magnetic metals and some other magnets set the film's thinning and inner displacements and each slab's far face, which DFT holds as they are. r²SCAN+rVV10 in our DFT code (PAW, 480 eV, dipole correction) relaxed up to 6 Å on each side of the interface, and the same atoms of each slab alone, for up to three pairs of endings. The values are those of the pair with the highest work of separation less the cost of its two cuts, which is the potential's less what the bare slabs gain in DFT. Band edges are those of the unstrained bulk crystals in HSE06, plus any spin–orbit shift from r²SCAN in VASP, lined up by the atoms' potentials in each slab's middle, and followed to the interface along any field there.", "check_against_measurements": {"summary": "The valence offsets were compared with published measurements on 103 pairs, whatever face was measured, and the conduction offsets on 40, many of them derived from measured gaps. They were 0.91 and 0.93 eV off (root mean square). Half of the valence offsets were within 0.38 eV, but 19 missed by over 1 eV, and the worst by 3.9 eV. Sorted afterwards, those with a face that is said to be made neutral by a partly filled plane, or with a warning of a field, did no better than predicting no change, and those with a gap of over 6 eV were about 1.2 eV off. The work and the dipole are unchecked. About a fifth of the library was added after this comparison: most of its magnets, ordered alloys and semimetals, every crystal of over 24 atoms, and those with Pr, Nd or a noble gas.", "properties": {"valence offset": {"bar": "missed, with a mean error in a change of 0.92 eV, against a bar of 0.35 and 1.76 for predicting no change", "least_change_taken_as_resolved": "0.95 eV"}, "conduction offset": {"bar": "missed, with a mean error in a change of 0.70 eV, against a bar of 0.35 and 1.42 for predicting no change", "least_change_taken_as_resolved": "0.95 eV"}}}, "known_limit": "Our DFT code often warns that a k-mesh, which is shifted off Γ, lacks the crystal's symmetry. For 107 bulk crystals with that warning, the HSE06 gaps were within 0.1 eV of VASP's. Its effect on the slabs is untested.", "warnings": ["Nothing tests how far the two crystals would react in time, or whether this interface could be grown. Other faces, endings or oxygen contents can give very different values."], "substrate": {"formula": "BaO", "space_group": "Fm-3m", "lattice_lengths_A": [5.516, 5.516, 5.516], "face": "(100)", "cells_in_the_ending": 1, "outer_planes_before_relaxing": "BaO, BaO at 2.8 Å", "on_the_relaxed_bare_face": "each element's outermost atom lies at a depth of 0.0 Å for Ba and 0.1 Å for O", "hse06_gap_eV": 3.23, "r2scan_rvv10_gap_without_spin_orbit_coupling_eV": 2.27, "spin_orbit_coupling_included": true, "bare_ionisation_energy_eV": 4.07, "bare_electron_affinity_eV": 0.84}, "film": {"formula": "KLaTe2", "space_group": "R-3m", "lattice_lengths_A": [4.692, 4.692, 24.261], "face": "(11-20)", "cells_in_the_ending": 1, "outer_planes_before_relaxing": "KLaTe₂, KLaTe₂ at 2.3 Å", "on_the_relaxed_bare_face": "each element's outermost atom lies at a depth of 0.0 Å for Te, 0.0 Å for K and 0.3 Å for La", "note": "The lattice lengths are the unstrained crystal's, and the bare levels the strained film's.", "hse06_gap_eV": 1.96, "r2scan_rvv10_gap_without_spin_orbit_coupling_eV": 1.93, "spin_orbit_coupling_included": true, "bare_ionisation_energy_eV": 4.7, "bare_electron_affinity_eV": 2.75}, "fit": "2 cells of KLaTe₂(11-20) on 9 of BaO(100), with [1-10-1] along [01-3], in 136.9 Å² and 190 atoms; the film is strained by +2.3% and +1.8% in the plane and −1.0% along its normal", "values": {"valence_offset_eV": 1.45, "conduction_offset_eV": 0.18, "work_of_separation_J_per_m2": 0.68, "shortest_distance_across_A": 2.15, "interface_dipole_eV": 2.08, "alignment": "staggered (type II), with the lower conduction edge in BaO and the higher valence edge in KLaTe₂"}, "standard_errors": {}, "definitions": {"valence_offset_eV": "The film's valence edge less the substrate's.", "conduction_offset_eV": "The film's conduction edge less the substrate's.", "work_of_separation_J_per_m2": "The energy to part the interface into two relaxed slabs, with the film still strained.", "shortest_distance_across_A": "The shortest distance between an atom of the substrate and one of the film.", "interface_dipole_eV": "How far joining raises the film's levels against the substrate's, from where a common vacuum level puts them."}, "search": ["the learned potential PET-MAD, with D3's dispersion, relaxed 32 placings, and has a work of separation of 0.71 J/m² for this one", "BaO ends, before relaxing and in one cell of its face, in BaO, BaO at 2.8 Å", "KLaTe₂ ends, before relaxing and in one cell of its face, in KLaTe₂, KLaTe₂ at 2.3 Å"], "other_endings": [], "bonding": "shortest distance across 2.15 Å (La–O, the film's atom first); contacts within 1.17 times their covalent radii and 0.7 Å of both atoms' shortest: La–O 1.5 per nm² at 2.15 Å, K–O 0.7 per nm² at 3.01 Å, Te–Ba 6.6 per nm² at 3.38–4.12 Å, K–Ba 0.7 per nm² at 3.78 Å", "structure": {"cell_A": [[3.901, 7.801, 0.0], [-15.603, 3.901, 0.0], [0.0, 0.0, 50.4]], "symbols": "Ba O Ba O Ba O Ba O Ba O Ba O Ba O Ba O Ba O Ba O Ba O Ba O Ba O Ba O Ba O Ba O Ba O Ba O Ba O Ba O Ba O Ba O Ba O Ba O Ba O Ba O Ba O Ba O Ba O Ba O Ba O Ba O Ba O Ba O Ba O Ba O Ba O Ba O Ba O Ba O Ba O Ba O Ba O Ba O Ba O Ba O Ba O Ba O Ba O Ba O Ba O Ba O Ba O Ba O Ba O Ba O Ba O Ba O Ba O Ba O Ba O Ba O Ba O K La Te Te K La Te Te K La Te Te K La Te Te K La Te Te K La Te Te K La Te Te K La Te Te K La Te Te K La Te Te K La Te Te K La Te Te K La Te Te K La Te Te K La Te Te K La Te Te", "substrate_atoms": 126, "positions_from_the_learned_potential_A": [[-11.7, 7.8, 7.21], [-9.76, 5.84, 7.34], [-9.75, 5.85, 9.94], [-11.71, 7.81, 9.88], [-11.7, 7.8, 12.72], [-9.75, 5.85, 12.72], [-9.75, 5.85, 15.47], [-11.7, 7.8, 15.47], [-11.7, 7.8, 18.23], [-9.75, 5.85, 18.23], [-9.76, 5.85, 20.98], [-11.74, 7.77, 21.07], [-11.63, 3.8, 23.8], [-9.75, 5.87, 23.57], [-11.7, 11.7, 7.21], [-9.76, 9.74, 7.34], [-9.75, 9.76, 9.94], [-0.01, 0.0, 9.88], [3.9, 7.8, 12.72], [-9.75, 9.75, 12.72], [-9.75, 9.75, 15.47], [3.9, 7.8, 15.47], [0.0, 0.0, 18.23], [-9.75, 9.75, 18.23], [-9.76, 9.81, 20.97], [-15.54, 3.99, 21.17], [-11.59, 7.93, 23.69], [-9.74, 9.77, 23.53], [-7.8, 7.8, 7.21], [-5.86, 5.84, 7.34], [-5.85, 5.85, 9.94], [-7.81, 7.81, 9.88], [-7.8, 7.8, 12.72], [-5.85, 5.85, 12.72], [-5.85, 5.85, 15.47], [-7.8, 7.8, 15.47], [-7.8, 7.8, 18.23], [-5.85, 5.85, 18.23], [-5.84, 5.77, 21.0], [-7.8, 7.81, 21.08], [-7.95, 4.02, 23.87], [-5.81, 5.85, 23.56], [-11.7, 3.9, 7.21], [-5.86, 9.74, 7.34], [-5.85, 9.76, 9.94], [-11.71, 3.9, 9.88], [-11.7, 3.9, 12.72], [-5.85, 9.75, 12.72], [-5.85, 9.75, 15.47], [-11.7, 3.9, 15.47], [-11.7, 3.9, 18.23], [-5.85, 9.75, 18.23], [-5.83, 9.76, 20.98], [-11.74, 3.95, 21.04], [-7.79, 7.82, 23.68], [-5.82, 9.75, 23.55], [-3.9, 7.8, 7.21], [-1.96, 5.84, 7.34], [-1.95, 5.85, 9.94], [-3.91, 7.81, 9.88], [-3.9, 7.8, 12.72], [-1.95, 5.85, 12.72], [-1.95, 5.85, 15.47], [-3.9, 7.8, 15.47], [-3.9, 7.8, 18.23], [-1.95, 5.85, 18.23], [-1.93, 5.79, 20.99], [-3.86, 7.84, 21.08], [-3.86, 4.07, 24.1], [-1.95, 5.69, 23.45], [-7.8, 3.9, 7.21], [-5.86, 1.94, 7.34], [-5.85, 1.95, 9.94], [-7.81, 3.9, 9.88], [-7.8, 3.9, 12.72], [-5.85, 1.95, 12.72], [-5.85, 1.95, 15.47], [-7.8, 3.9, 15.47], [-7.8, 3.9, 18.23], [-5.85, 1.95, 18.23], [-5.82, 1.93, 20.93], [-7.76, 3.86, 21.06], [-4.0, 7.7, 23.68], [-5.9, 1.51, 24.86], [-0.0, 3.9, 7.21], [-13.66, 5.84, 7.34], [-13.65, 5.85, 9.94], [-0.01, 3.9, 9.88], [-0.0, 3.9, 12.72], [-13.65, 5.85, 12.72], [-13.65, 5.85, 15.47], [-0.0, 3.9, 15.47], [-0.0, 3.9, 18.23], [-13.65, 5.85, 18.23], [-13.68, 5.88, 20.91], [0.06, 3.84, 21.1], [-11.74, 11.54, 23.99], [-13.47, 6.17, 24.87], [-0.0, 7.8, 7.21], [1.95, 5.84, 7.34], [1.95, 5.85, 9.94], [-0.01, 7.81, 9.88], [-0.0, 7.8, 12.72], [1.95, 5.85, 12.72], [1.95, 5.85, 15.47], [-0.0, 7.8, 15.47], [-0.0, 7.8, 18.23], [1.95, 5.85, 18.23], [1.91, 5.89, 20.98], [-0.06, 7.86, 21.18], [-0.0, 4.05, 24.05], [1.99, 5.95, 23.44], [-3.9, 3.9, 7.21], [-1.96, 1.94, 7.34], [-1.95, 1.95, 9.94], [-3.91, 3.9, 9.88], [-3.9, 3.9, 12.72], [-1.95, 1.95, 12.72], [-1.95, 1.95, 15.47], [-3.9, 3.9, 15.47], [-3.9, 3.9, 18.23], [-1.95, 1.95, 18.23], [-1.95, 1.97, 21.27], [-3.95, 3.82, 21.1], [0.03, 7.62, 23.99], [-1.91, 1.96, 23.97], [-10.57, 10.67, 43.16], [0.15, 5.79, 42.84], [0.73, 2.77, 43.19], [-10.18, 6.88, 43.19], [-1.8, 1.89, 40.88], [-12.53, 6.77, 41.01], [-11.92, 3.54, 40.83], [2.47, 6.09, 40.83], [-10.58, 10.67, 38.52], [0.15, 5.79, 38.52], [0.83, 2.57, 38.52], [-10.28, 7.06, 38.52], [-1.8, 1.89, 36.2], [-12.53, 6.76, 36.2], [-11.85, 3.55, 36.2], [2.4, 6.09, 36.2], [-10.58, 10.67, 33.88], [0.15, 5.79, 33.88], [0.83, 2.57, 33.88], [-10.28, 7.06, 33.88], [-1.8, 1.89, 31.56], [-12.53, 6.76, 31.56], [-11.85, 3.55, 31.56], [2.4, 6.09, 31.56], [-10.7, 10.56, 29.24], [0.15, 5.79, 29.11], [0.67, 2.53, 29.25], [-10.42, 7.0, 29.17], [-7.65, 7.74, 27.46], [-12.83, 6.41, 26.91], [-11.93, 3.35, 27.14], [2.37, 5.85, 26.82], [-4.72, 4.81, 43.16], [-9.6, 3.84, 42.84], [-5.12, 8.62, 43.19], [-0.43, 8.83, 43.19], [-7.65, 7.74, 40.88], [-2.77, 8.72, 41.01], [-2.17, 5.49, 40.83], [-7.28, 4.14, 40.83], [-4.73, 4.82, 38.52], [-9.6, 3.84, 38.52], [-5.02, 8.42, 38.52], [-4.43, 1.21, 38.52], [-7.65, 7.74, 36.2], [-2.78, 8.71, 36.2], [-2.1, 5.5, 36.2], [-7.35, 4.13, 36.2], [-4.73, 4.82, 33.88], [-9.6, 3.84, 33.88], [-5.02, 8.42, 33.88], [-4.43, 1.21, 33.88], [-7.65, 7.74, 31.56], [-2.78, 8.71, 31.56], [-2.1, 5.5, 31.56], [-7.35, 4.13, 31.56], [-4.6, 4.91, 29.28], [-9.59, 3.85, 29.22], [-4.91, 8.5, 29.18], [-4.29, 1.24, 29.25], [-1.83, 1.88, 26.96], [-2.52, 9.07, 26.93], [-2.11, 5.72, 26.84], [-7.19, 4.36, 27.17]], "relaxed_positions_A": [[-11.7, 7.8, 7.21], [-9.76, 5.84, 7.34], [-9.75, 5.85, 9.94], [-11.71, 7.81, 9.88], [-11.7, 7.8, 12.72], [-9.75, 5.85, 12.72], [-9.75, 5.85, 15.47], [-11.7, 7.8, 15.47], [-11.7, 7.8, 18.23], [-9.75, 5.85, 18.23], [-9.76, 5.85, 20.98], [-11.74, 7.77, 21.06], [-11.63, 3.8, 23.81], [-9.75, 5.87, 23.54], [-11.7, 11.7, 7.21], [-9.76, 9.74, 7.34], [-9.75, 9.76, 9.94], [-0.01, 0.0, 9.88], [3.9, 7.8, 12.72], [-9.75, 9.75, 12.72], [-9.75, 9.75, 15.47], [3.9, 7.8, 15.47], [0.0, 0.0, 18.23], [-9.75, 9.75, 18.23], [-9.76, 9.81, 20.97], [-15.55, 3.98, 21.14], [-11.6, 7.93, 23.7], [-9.74, 9.77, 23.5], [-7.8, 7.8, 7.21], [-5.86, 5.84, 7.34], [-5.85, 5.85, 9.94], [-7.81, 7.81, 9.88], [-7.8, 7.8, 12.72], [-5.85, 5.85, 12.72], [-5.85, 5.85, 15.47], [-7.8, 7.8, 15.47], [-7.8, 7.8, 18.23], [-5.85, 5.85, 18.23], [-5.84, 5.78, 20.99], [-7.8, 7.81, 21.09], [-7.93, 4.02, 23.85], [-5.81, 5.84, 23.52], [-11.7, 3.9, 7.21], [-5.86, 9.74, 7.34], [-5.85, 9.76, 9.94], [-11.71, 3.9, 9.88], [-11.7, 3.9, 12.72], [-5.85, 9.75, 12.72], [-5.85, 9.75, 15.47], [-11.7, 3.9, 15.47], [-11.7, 3.9, 18.23], [-5.85, 9.75, 18.23], [-5.84, 9.76, 20.97], [-11.75, 3.95, 21.02], [-7.8, 7.82, 23.7], [-5.83, 9.75, 23.52], [-3.9, 7.8, 7.21], [-1.96, 5.84, 7.34], [-1.95, 5.85, 9.94], [-3.91, 7.81, 9.88], [-3.9, 7.8, 12.72], [-1.95, 5.85, 12.72], [-1.95, 5.85, 15.47], [-3.9, 7.8, 15.47], [-3.9, 7.8, 18.23], [-1.95, 5.85, 18.23], [-1.93, 5.8, 20.98], [-3.86, 7.83, 21.07], [-3.84, 4.07, 24.08], [-1.97, 5.72, 23.42], [-7.8, 3.9, 7.21], [-5.86, 1.94, 7.34], [-5.85, 1.95, 9.94], [-7.81, 3.9, 9.88], [-7.8, 3.9, 12.72], [-5.85, 1.95, 12.72], [-5.85, 1.95, 15.47], [-7.8, 3.9, 15.47], [-7.8, 3.9, 18.23], [-5.85, 1.95, 18.23], [-5.82, 1.94, 20.95], [-7.75, 3.85, 21.03], [-4.0, 7.7, 23.69], [-5.93, 1.5, 24.84], [-0.0, 3.9, 7.21], [-13.66, 5.84, 7.34], [-13.65, 5.85, 9.94], [-0.01, 3.9, 9.88], [0.0, 3.9, 12.72], [-13.65, 5.85, 12.72], [-13.65, 5.85, 15.47], [0.0, 3.9, 15.47], [0.0, 3.9, 18.23], [-13.65, 5.85, 18.23], [-13.68, 5.87, 20.94], [0.06, 3.84, 21.09], [-11.76, 11.54, 23.98], [-13.45, 6.17, 24.85], [-0.0, 7.8, 7.21], [1.95, 5.84, 7.34], [1.95, 5.85, 9.94], [-0.01, 7.81, 9.88], [0.0, 7.8, 12.72], [1.95, 5.85, 12.72], [1.95, 5.85, 15.47], [0.0, 7.8, 15.47], [0.0, 7.8, 18.23], [1.95, 5.85, 18.23], [1.91, 5.89, 20.97], [-0.06, 7.86, 21.17], [-0.01, 4.05, 24.04], [1.97, 5.92, 23.41], [-3.9, 3.9, 7.21], [-1.96, 1.94, 7.34], [-1.95, 1.95, 9.94], [-3.91, 3.9, 9.88], [-3.9, 3.9, 12.72], [-1.95, 1.95, 12.72], [-1.95, 1.95, 15.47], [-3.9, 3.9, 15.47], [-3.9, 3.9, 18.23], [-1.95, 1.95, 18.23], [-1.95, 1.97, 21.24], [-3.95, 3.82, 21.08], [0.02, 7.63, 23.97], [-1.9, 1.95, 23.93], [-10.58, 10.67, 43.15], [0.15, 5.79, 42.84], [0.73, 2.77, 43.19], [-10.18, 6.88, 43.18], [-1.81, 1.89, 40.88], [-12.53, 6.77, 41.0], [-11.92, 3.54, 40.83], [2.47, 6.09, 40.83], [-10.58, 10.67, 38.52], [0.15, 5.79, 38.52], [0.82, 2.57, 38.52], [-10.28, 7.06, 38.52], [-1.81, 1.89, 36.19], [-12.53, 6.76, 36.19], [-11.85, 3.55, 36.19], [2.39, 6.09, 36.2], [-10.58, 10.67, 33.87], [0.15, 5.79, 33.87], [0.82, 2.57, 33.87], [-10.28, 7.06, 33.87], [-1.81, 1.89, 31.55], [-12.53, 6.76, 31.55], [-11.85, 3.55, 31.55], [2.39, 6.09, 31.55], [-10.71, 10.57, 29.26], [0.15, 5.79, 29.12], [0.64, 2.53, 29.25], [-10.42, 7.0, 29.14], [-7.65, 7.74, 27.48], [-12.86, 6.4, 26.9], [-11.98, 3.31, 27.14], [2.4, 5.86, 26.84], [-4.73, 4.81, 43.15], [-9.6, 3.84, 42.84], [-5.12, 8.62, 43.19], [-0.43, 8.83, 43.18], [-7.66, 7.74, 40.88], [-2.78, 8.72, 41.0], [-2.17, 5.49, 40.83], [-7.29, 4.14, 40.83], [-4.73, 4.82, 38.52], [-9.61, 3.84, 38.52], [-5.03, 8.42, 38.52], [-4.43, 1.21, 38.52], [-7.66, 7.74, 36.19], [-2.78, 8.71, 36.19], [-2.1, 5.5, 36.19], [-7.36, 4.14, 36.2], [-4.73, 4.82, 33.87], [-9.61, 3.84, 33.87], [-5.03, 8.42, 33.87], [-4.43, 1.21, 33.87], [-7.66, 7.74, 31.55], [-2.78, 8.71, 31.55], [-2.1, 5.5, 31.55], [-7.36, 4.14, 31.55], [-4.6, 4.91, 29.29], [-9.6, 3.85, 29.2], [-4.91, 8.49, 29.16], [-4.27, 1.24, 29.25], [-1.83, 1.9, 26.94], [-2.52, 9.07, 26.92], [-2.13, 5.7, 26.85], [-7.18, 4.38, 27.15]], "largest_force_eV_per_A": 0.014}, "run_times": ["structure search with the learned potential PET-MAD and D3 (190 atoms): 242 s on 16 vCPUs (AMD EPYC).", "r²SCAN+rVV10 potentials and edges of a bulk crystal in our DFT code, 2 runs (2 to 4 atoms): 4 to 5 s each on 16 vCPUs (AMD EPYC).", "HSE06 band edges of a bulk crystal in our DFT code, 2 runs (2 to 4 atoms): 5 to 9 s each on 16 vCPUs (AMD EPYC).", "r²SCAN+rVV10 relaxation of a slab in our DFT code, 3 runs (64 to 190 atoms): 79 to 1,033 s each on 16 vCPUs (AMD EPYC, Intel Xeon).", "r²SCAN+rVV10 single point of a slab in our DFT code, 3 runs (64 to 190 atoms): 44 to 504 s each on 16 vCPUs (AMD EPYC)."]}